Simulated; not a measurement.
{"formula": "V12GaAs3", "space_group": "Pmmm", "property": "plasma frequency and Fermi velocity", "method": {"name": "r²SCAN", "program": "The DFT code and BoltzTraP2 26.3.1", "known_error": "In our tests on 28 metals, its plasma frequencies missed the measured ones by 13% in the median and were mostly too high, most of all in the magnets Fe and FeSn, at 1.7 and 2.6 times the measured."}, "notes": ["BoltzTraP2 interpolated the bands from 1160 irreducible k-points. The sums over the Fermi surface are at 300 K, without spin–orbit coupling. The plasma frequency is Drude's, unscreened. All electrons are taken to have one mean free path λ, which isn't calculated. Correlations that make electrons heavier are left out."], "structure": {"cell": {"a": 4.721, "b": 4.722, "c": 9.432}, "sites": [["V", "2i", 0.2481, 0, 0], ["V", "2j", 0.2483, 0, 0.5], ["V", "2r", 0, 0.5, 0.1261], ["V", "2r", 0, 0.5, 0.3739], ["V", "4v", 0.5, 0.2473, 0.2523], ["Ga", "1f", 0.5, 0.5, 0], ["As", "1h", 0.5, 0.5, 0.5], ["As", "2q", 0, 0, 0.2498]], "relaxed_in": "r²SCAN", "starting_structure": "a guess, made by putting other elements into another crystal's structure, and relaxing or resizing it with learned potentials"}, "values": {"plasma_frequency_eV": 2.68, "rms_fermi_velocity_1e5_m_per_s": 1.88, "resistivity_times_mean_free_path_1e-16_ohm_m2": 14.7, "lowest_plasma_frequency_eV": 2.56, "highest_plasma_frequency_eV": 2.86, "resistivity_times_mean_free_path_along_best_axis_1e-16_ohm_m2": 13.9, "resistivity_times_mean_free_path_along_worst_axis_1e-16_ohm_m2": 15.3}, "ground_state": {"method": "r²SCAN", "program": "dft", "energy_above_hull_meV_per_atom": 13, "magnetic_order": "none"}, "notes_on_the_results": {"notes": ["The plasma frequency is 2.86 eV along c, 2.61 along a and 2.56 along b, with a root mean square of 2.68. On their own k-mesh, these sums have 1.02 states per eV and atom at the Fermi level.", "The resistivity times λ is 13.9 × 10⁻¹⁶ Ω m² along c, 14.9 along a and 15.3 along b, with a harmonic mean of 14.7."]}, "run_times": {"this_property": ["r²SCAN single point with band energies, 8 runs (16 atoms, 216 k-points): from 7 s (bands at 80 k-points) to 61 s (bands at 320 k-points) on 16 vCPUs, summing to 4.2 min.", "BoltzTraP2, band interpolation and Boltzmann transport, 4 runs (16 atoms, 18 bands): from 3 s (80 irreducible k-points) to 10 s (1,160 irreducible k-points) on 4 vCPUs (AMD EPYC), summing to 20 s.", "Together these used 69 vCPU-minutes."]}}